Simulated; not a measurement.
{"formula": "Sc2MnC3", "space_group": "Pbam", "property": "orbital make-up of the electronic states", "method": {"name": "r²SCAN, with Löwdin's projections of the states", "program": "our DFT code", "known_error": "In our tests on 61 crystals, our DFT code and VASP agreed within 0.05 eV on a centre and 1 point on a share nine times in ten, but another choice of orbitals often changes a share by 10 to 60% of itself, and typically moves a centre by 0.1 eV, or by 0.3 for an early metal's d and 0.7 for a metal's p."}, "notes": ["Our DFT code projects the states on free atoms' orbitals, made orthogonal by Löwdin's method, and our own script averages over energy, so counts and shares are approximate.", "A shell's centre is the mean energy of the middle 80% of its filled states, over all its element's atoms, and its marks are the means around their 10% and 90% points. Its count includes its share of the bonds, so a formally empty shell has one too.", "Energies are from the Fermi level, and states are counted down to −12 eV, or −17 for Sc 3d and C 2p. A shell may have gaps between its marks, so its centre is a mean and needn't be a level. Weight in a distant band can pull a mark far out, and the centre too.", "Densities of states are of both spins, and are converged to about 5%, except beside narrow peaks and in dips. Those at the Fermi level are averaged over about 0.1 eV, so beside a steep edge they take in its tail.", "The rest of the states lies in shells that aren't named, such as most elements' outer s, or in no orbital, as between the atoms. Most metals' empty p shells aren't projected on, so their neighbours' counts and shares take in part of that weight.", "The d shell of Sc is wide enough to take in part of the neighbours' states, so its weight in the filled states and at the Fermi level can be too high.", "The remaining notes are on the crystal's structure and ground state.", "r²SCAN can give a metal moments that are too large, or that the real one lacks, and can choose the wrong order."], "caution": "The crystal's structure or ground state is in some doubt; see the notes after the results.", "structure": {"cell": {"a": 5.813, "b": 14.007, "c": 3.301}, "sites": [["Sc", "2a", 0, 0, 0], ["Sc", "2d", 0, 0.5, 0.5], ["Sc", "4g", 0.1127, 0.3113, 0], ["Mn", "4h", 0.2, 0.1556, 0.5], ["C", "4g", 0.1802, 0.5896, 0], ["C", "4h", 0.1116, 0.7807, 0.5], ["C", "4h", 0.1461, 0.882, 0.5]], "relaxed_in": "r²SCAN", "starting_structure": "a guess, made by putting other elements into another crystal's structure, and relaxing or resizing it with learned potentials"}, "values": {"filled_shells": {"Sc 3d": {"electrons_per_atom": 1.8, "centre_eV": -3.2, "lower_mark_eV": -8.9, "upper_mark_eV": -0.7}, "Mn 3d": {"electrons_per_atom": 5.6, "centre_eV": -2.75, "lower_mark_eV": -5.7, "upper_mark_eV": -0.7}, "C 2p": {"electrons_per_atom": 3.4, "centre_eV": -4.09, "lower_mark_eV": -7.9, "upper_mark_eV": -1.3}}, "states_at_the_fermi_level_per_eV_per_atom": 0.27, "mean_states_per_eV_per_atom_in_ranges_from_the_fermi_level": {"−1.5 to 0 eV": 0.43, "−0.3 to 0 eV": 0.23, "0 to 0.3 eV": 0.38, "0 to 1.5 eV": 0.39}, "shares_at_the_fermi_level_percent": {"Sc 3d": 38, "C 2p": 30, "Mn 3d": 28, "the rest": 4}, "states_at_the_fermi_level_per_eV_per_atom_of_its_element": {"Sc 3d": 0.31, "Mn 3d": 0.47, "C 2p": 0.17}}, "ground_state": {"method": "r²SCAN", "program": "our DFT code", "energy_above_hull_meV_per_atom": 24, "magnetic_order": "antiferromagnetic"}, "notes_on_the_results": {"notes": ["Within 1.5 eV of the Fermi level the density of states, per eV and atom and averaged over about 0.1 eV, is highest (0.58) at −1.00 eV. It stays above half of that from −2.28 to −0.28 eV, which reaches beyond those 1.5 eV. Within 1.5 eV of the Fermi level it is lowest (0.21) at −0.15 eV.", "The remaining notes are on the crystal's structure and ground state.", "In its magnetic order, a distortion shifts atoms by up to 0.01 Å, which is averaged out in the structure that is given."]}, "run_times": {"this_property": ["Our DFT code, r²SCAN single point with density of states (48 atoms, 7×7×7 k-mesh, 12×12×12 k-mesh for the density of states, spin-polarised): 12 min on 16 vCPUs (AMD EPYC)."]}}